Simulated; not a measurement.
{"series": "Wet etching by water, helped by NH₄⁺, with 3 further water molecules: Si(OH)₃ bound to another Si through O", "what_changes": "the group that leaves", "about": "These values are gathered from the members' own records, and the series may have further members that aren't given here. A pair of members is compared in the methods that have both. The methods disagree on it if two put it in opposite orders, each by more than any stated margin, and it's otherwise too close to tell if one is within that margin. Signs are counted likewise. A percentage is null where the mean size is within the margin. Agreement between methods doesn't show that they're right.", "quantities": [{"quantity": "the free-energy barrier at 25 °C, in kJ/mol, as the largest rise from the separate reactants, their complex or an intermediate", "methods_and_checks": ["Each cluster is a free molecule, whose name gives the bond that breaks after a dash, or as atoms 1 and 2 of its SMILES, and one step's rate isn't a film's etch rate. The functionals' values are def2-TZVPD single points by PySCF 2.15.1, in SMD water unless another continuum is named, on B3LYP-D4's structures, which a learned potential proposed, and with B3LYP-D4's vibrations. Any CCSD(T) is Psi4 1.11's DLPNO, with MP2's correction to the basis limit and ωB97M-V's solvation. The separate reactants are the cluster alone, and the etchant with its waters, each at 1 mol/L but for water, which is pure. Every method's barrier is along the path whose top is the lowest found by ωB97M-V, though it may start from a minimum beside that path, and every method's highest free energy is on that same path, which needn't be the lowest by the other methods. These calculations missed their check against measurements. ωB97M-V's barriers are 13 kJ/mol (17%) off on average for molecules in water, and order 49 of 53 clearly different pairs rightly, but its differences are about as far off as the measured ones are large. Against films' etch rates it's 27 kJ/mol (30%) off for Si, Ge and their compounds, and 44 (54%) too low for metals' oxides. It orders only 24 of 35 clear pairs of films rightly, and wrongly makes nitride faster than silica in dilute HF, and Ge slower than Si in H₂O₂.", "Water's own path also runs in such a bath, so a barrier above water's doesn't mean that this etchant slows the step."], "members": [{"member": "Si(OH)₃–OSiH₃", "note": "Associative.", "ωB97M-V": 95.0, "PBE0-D3(BJ)": 86.8, "r²SCAN-D4": 79.1, "LC-ωPBE-D3(BJ)": 93.9, "ωB97M-V in C-PCM": 104.3}, {"member": "Si(OH)₃–OSi(OH)₃", "note": "Associative.", "ωB97M-V": 92.2, "PBE0-D3(BJ)": 83.6, "r²SCAN-D4": 72.9, "LC-ωPBE-D3(BJ)": 91.6, "ωB97M-V in C-PCM": 92.6}], "agreement": {"margin": 4.0, "all methods": {"on_each_member's_sign": {"agree": 2, "disagree": 0}, "on_each_pair's_order": {"agree": 0, "disagree": 0, "too_close_to_tell": 1}}, "PBE0-D3(BJ) against ωB97M-V": {"on_each_member's_sign": {"agree": 2, "disagree": 0}, "on_each_pair's_order": {"agree": 0, "disagree": 0, "too_close_to_tell": 1}, "mean_difference": -8.4, "mean_absolute_difference_as_percent_of_the_mean_size": 9.0, "mean_absolute_difference_in_changes_between_members_as_percent_of_their_mean_size": null}, "r²SCAN-D4 against ωB97M-V": {"on_each_member's_sign": {"agree": 2, "disagree": 0}, "on_each_pair's_order": {"agree": 0, "disagree": 0, "too_close_to_tell": 1}, "mean_difference": -17.6, "mean_absolute_difference_as_percent_of_the_mean_size": 18.8, "mean_absolute_difference_in_changes_between_members_as_percent_of_their_mean_size": null}, "LC-ωPBE-D3(BJ) against ωB97M-V": {"on_each_member's_sign": {"agree": 2, "disagree": 0}, "on_each_pair's_order": {"agree": 0, "disagree": 0, "too_close_to_tell": 1}, "mean_difference": -0.85, "mean_absolute_difference_as_percent_of_the_mean_size": 0.9, "mean_absolute_difference_in_changes_between_members_as_percent_of_their_mean_size": null}, "ωB97M-V in C-PCM against ωB97M-V": {"on_each_member's_sign": {"agree": 2, "disagree": 0}, "on_each_pair's_order": {"agree": 0, "disagree": 0, "too_close_to_tell": 1}, "mean_difference": 4.85, "mean_absolute_difference_as_percent_of_the_mean_size": 5.2, "mean_absolute_difference_in_changes_between_members_as_percent_of_their_mean_size": null}}}, {"quantity": "the path's highest free energy above the separate reactants at 25 °C, in kJ/mol", "methods_and_checks": ["Each cluster is a free molecule, whose name gives the bond that breaks after a dash, or as atoms 1 and 2 of its SMILES, and one step's rate isn't a film's etch rate. The functionals' values are def2-TZVPD single points by PySCF 2.15.1, in SMD water unless another continuum is named, on B3LYP-D4's structures, which a learned potential proposed, and with B3LYP-D4's vibrations. Any CCSD(T) is Psi4 1.11's DLPNO, with MP2's correction to the basis limit and ωB97M-V's solvation. The separate reactants are the cluster alone, and the etchant with its waters, each at 1 mol/L but for water, which is pure. Every method's barrier is along the path whose top is the lowest found by ωB97M-V, though it may start from a minimum beside that path, and every method's highest free energy is on that same path, which needn't be the lowest by the other methods. These calculations missed their check against measurements. ωB97M-V's barriers are 13 kJ/mol (17%) off on average for molecules in water, and order 49 of 53 clearly different pairs rightly, but its differences are about as far off as the measured ones are large. Against films' etch rates it's 27 kJ/mol (30%) off for Si, Ge and their compounds, and 44 (54%) too low for metals' oxides. It orders only 24 of 35 clear pairs of films rightly, and wrongly makes nitride faster than silica in dilute HF, and Ge slower than Si in H₂O₂.", "Water's own path also runs in such a bath, so a barrier above water's doesn't mean that this etchant slows the step."], "members": [{"member": "Si(OH)₃–OSiH₃", "ωB97M-V": 95.0, "PBE0-D3(BJ)": 86.8, "r²SCAN-D4": 79.1, "LC-ωPBE-D3(BJ)": 93.9, "ωB97M-V in C-PCM": 104.3}, {"member": "Si(OH)₃–OSi(OH)₃", "ωB97M-V": 92.2, "PBE0-D3(BJ)": 83.6, "r²SCAN-D4": 72.9, "LC-ωPBE-D3(BJ)": 91.6, "ωB97M-V in C-PCM": 92.6}], "agreement": {"margin": 4.0, "all methods": {"on_each_member's_sign": {"agree": 2, "disagree": 0}, "on_each_pair's_order": {"agree": 0, "disagree": 0, "too_close_to_tell": 1}}, "PBE0-D3(BJ) against ωB97M-V": {"on_each_member's_sign": {"agree": 2, "disagree": 0}, "on_each_pair's_order": {"agree": 0, "disagree": 0, "too_close_to_tell": 1}, "mean_difference": -8.4, "mean_absolute_difference_as_percent_of_the_mean_size": 9.0, "mean_absolute_difference_in_changes_between_members_as_percent_of_their_mean_size": null}, "r²SCAN-D4 against ωB97M-V": {"on_each_member's_sign": {"agree": 2, "disagree": 0}, "on_each_pair's_order": {"agree": 0, "disagree": 0, "too_close_to_tell": 1}, "mean_difference": -17.6, "mean_absolute_difference_as_percent_of_the_mean_size": 18.8, "mean_absolute_difference_in_changes_between_members_as_percent_of_their_mean_size": null}, "LC-ωPBE-D3(BJ) against ωB97M-V": {"on_each_member's_sign": {"agree": 2, "disagree": 0}, "on_each_pair's_order": {"agree": 0, "disagree": 0, "too_close_to_tell": 1}, "mean_difference": -0.85, "mean_absolute_difference_as_percent_of_the_mean_size": 0.9, "mean_absolute_difference_in_changes_between_members_as_percent_of_their_mean_size": null}, "ωB97M-V in C-PCM against ωB97M-V": {"on_each_member's_sign": {"agree": 2, "disagree": 0}, "on_each_pair's_order": {"agree": 0, "disagree": 0, "too_close_to_tell": 1}, "mean_difference": 4.85, "mean_absolute_difference_as_percent_of_the_mean_size": 5.2, "mean_absolute_difference_in_changes_between_members_as_percent_of_their_mean_size": null}}}]}